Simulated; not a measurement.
{"film": "amorphous InGaZnO₄ of low density (4.75 g/cm³)", "defect": "one F in place of an O", "method": "Plane-wave PAW DFT in our DFT code, at the one k-point (¼, ¼, ¼) and at the film's own fixed lattice. r²SCAN found the structures, with the middle of a smooth cutoff at 330 eV in the searches and then at 540 eV. HSE06, DD-PBE0 and HISS are single points at those structures, at 510 eV. DD-PBE0 has 1/ε∞ = 0.337 of exact exchange, by the film's calculated ε∞, and HISS is a double range-separated hybrid. An even number of electrons was relaxed without spin, and then tested for a lower magnetic state in r²SCAN, but not in the hybrids. \"HSE06, relaxed\" is no single point, but has each structure converged again in HSE06. At each charge DFT relaxed starting structures about the site. Where a first round of those gave a form of the wanted sort, with an even number of electrons, a learned potential proposed more. The lowest form of that sort was taken, which needn't be the lowest in the cell. Where hops were searched, it then settled, step by step, into any lower minimum that it reaches with its charge kept, either over less than 0.2 eV or, if that minimum is no hop away, by a way no higher than its lowest hop. The film wasn't annealed about it. At +1 it's the ion F⁻ at the chosen O's site, or within 2.5 Å of it. At −1, r²SCAN searched for a form that traps two further electrons on metals, of which one lies within 4.2 Å of that site or of the ion. Where there is none, or the level (+1/−1) lies over the conduction edge, it's a shallow donor as far as this search shows, and any such trap is at most metastable. Its starts had the ion at or beside its site, so that form and level are for an ion that has had no time to diffuse away. Parting into a neutral vacancy and a distant ion is often lower, and is estimated apart, where both were calculated. That adds the vacancy's formation energy to that of the added ion that is its cell's lowest in r²SCAN, with no interaction or barrier. Charge 0 wasn't searched, since all three traps of one electron that we tested gave it to the band in a larger cell. A hop moves the defect by over 1.5 Å, or changes which anions are bonded to each other. It keeps its charge all the way, and in r²SCAN has a barrier back of at least 0.15 eV. Ways on which the charge leaves for a band weren't aimed at, and don't count. A move of under 2.5 Å counts only if the ion both loses a metal and gains one. Changing places with an O was hardly searched. A hop may only cross the void that it's in, and leaving that can take several times as much, so the lowest doesn't show how mobile it is. Its hops were aimed at places between the film's atoms. Most leave its own site vacant, though an O may move in. Those by way of a second vacancy, which may be far lower, weren't searched. A hop's barrier is r²SCAN's highest saddle over the start, with no zero-point energy or correction for images. Where it has several, those within 0.1 eV of that one were tested too, and some lower ones, as where its prefactor is large. Its rate adds the waiting time over any of them that lengthens the wait by a quarter or more in some method. An untested one may still be the slowest. A rate is along that one way, and counts no time in any minimum but the start. A hop's end may fall further. A single hop may be undone, so these aren't the activation energies of diffusion. Rates are from harmonic transition-state theory with quantum modes and no thermal expansion, times Skodje and Truhlar's tunnelling factor for a parabolic barrier. A prefactor is one saddle's rate divided by exp(−barrier/kT), so it includes the zero-point energy, which the barrier leaves out. Every method's rate has r²SCAN's prefactor, in which any other mode within 15 cm⁻¹ of zero counts as 15. A hop is a site's lowest of its sort in r²SCAN, even where the defect would sooner ionise. A site has no value where none of that sort was converged, and may have none where its search suggests a lower one, so those that have one needn't be typical. Nor has it one in a method in which the hop is shallow, with a filled level at its start or a counted saddle over the conduction edge or within 0.3 eV of it. Of a site's hops that end with the same sort of bonds among anions, only the lowest counts, and none does where a lower way was left unjoined. Two sites that lead to one form and hop count once. Each quantity is over the sites that have it in all the methods shown, if there are at least four, and a method that lacks over a fifth of its sites isn't shown. Any groups are by the metals about the defect's anion at the start.", "film's_making": "The film is modelled by 8 cubic, periodic and stoichiometric cells of 168 atoms, with no surface and no hydrogen of their own. A learned potential cooled each from a melt, at 10 K/ps from 1,900 to 700 K, in a swollen box that it then released, which left it less dense, with wider voids. r²SCAN relaxed the cells to zero pressure, though a cube keeps a shear stress of about 1 GPa, and aged them: it put a vacancy (neutral, and +2) or a proton at each O, or a hydride beside each metal atom, relaxed, undid that and relaxed again, and kept any form that was over 0.04 eV lower with no O–O or metal–metal bond. A wider search can still find lower ones. A sputtered or ALD film isn't made so, and its structure may differ.", "known_errors": {"hops": "At 14 sites of seven such defects in two compositions, r²SCAN's search was repeated with about twice the starts and paths. Two, of F and Cl in an O's place, found lower starts and hadn't ended. Of the others' 14 lowest barriers, eight stayed within 0.05 eV, and six fell, by 3 to 23%, so a lower hop is often missed. Converged again in cells four times as large, in r²SCAN at the lower cutoff, 13 barriers moved by 0.06 eV (root mean square; 4% of their mean), and one of them by about 20%. Another, which moves 26 atoms, didn't converge there. At the same structures, 94 r²SCAN barriers, none of them O₂'s, differed in VASP by 0.05 eV (root mean square; 4% of their mean), and the oxide ion's by 9%. Against the RPA at the same structures, 131 barriers of F, Cl, N₂ and the oxide ion differed by 8% in r²SCAN, 4% in HSE06, 5% in DD-PBE0 and 14% in HISS (root mean squares, over their mean of 1.3 eV). These defects' prefactors weren't tested, and nor was the harmonic approximation."}, "lab_check": {"hops": "We know of no measured barrier or rate that is surely this defect's, so these values are unchecked."}, "density_g/cm³": 4.75, "sites": "16 in 8 cells, each an O that was chosen at random, apart from its cell's others", "of_which_are_in_a_lower_form_of_their_cell,_to_which_the_defect_led,_and_needn't_be_typical": 2, "sites_at_which_a_hop_was_found,_by_charge": {"+1": 16}, "the barrier of the lowest hop found at charge +1 (F moves to another place), in eV": {"sites": 14, "mean": {"r²SCAN": 1.62, "HSE06": 1.63, "DD-PBE0": 1.68, "HISS": 1.76, "HSE06, relaxed": 1.62}, "standard_deviation": {"r²SCAN": 0.44, "HSE06": 0.47, "DD-PBE0": 0.48, "HISS": 0.5, "HSE06, relaxed": 0.46}, "least": {"r²SCAN": 0.68, "HSE06": 0.61, "DD-PBE0": 0.6, "HISS": 0.58, "HSE06, relaxed": 0.61}, "most": {"r²SCAN": 2.33, "HSE06": 2.32, "DD-PBE0": 2.34, "HISS": 2.41, "HSE06, relaxed": 2.31}, "HSE06's_mean_by_the_metals": {"In2Ga": "1.80 at 4 sites", "InGa": "1.36 at 3 sites"}}, "log10 of the rate per second of the lowest hop found at charge +1 (F moves to another place), at 100 °C": {"sites": 14, "mean": {"r²SCAN": -8.4, "HSE06": -8.6, "DD-PBE0": -9.3, "HISS": -10.3, "HSE06, relaxed": -8.4}, "standard_deviation": {"r²SCAN": 6.0, "HSE06": 6.3, "DD-PBE0": 6.4, "HISS": 6.7, "HSE06, relaxed": 6.2}}, "log10 of the rate per second of the lowest hop found at charge +1 (F moves to another place), at 250 °C": {"sites": 14, "mean": {"r²SCAN": -2.1, "HSE06": -2.3, "DD-PBE0": -2.8, "HISS": -3.5, "HSE06, relaxed": -2.2}, "standard_deviation": {"r²SCAN": 4.2, "HSE06": 4.4, "DD-PBE0": 4.5, "HISS": 4.7, "HSE06, relaxed": 4.4}}, "log10 of the rate per second of the lowest hop found at charge +1 (F moves to another place), at 400 °C": {"sites": 14, "mean": {"r²SCAN": 1.3, "HSE06": 1.2, "DD-PBE0": 0.8, "HISS": 0.2, "HSE06, relaxed": 1.3}, "standard_deviation": {"r²SCAN": 3.3, "HSE06": 3.4, "DD-PBE0": 3.5, "HISS": 3.7, "HSE06, relaxed": 3.4}}}